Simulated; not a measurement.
{"material": "Pm-3m NdCd(100) on Ia-3d Y₃Al₅O₁₂(100)", "family": "metals on semiconductors and insulators", "design": {"substrate": "Y3Al5O12", "film": "NdCd", "fit": 1}, "method": "One abrupt interface between two stoichiometric slabs in vacuum, at 0 K, with the film strained to the substrate. Indices are on the axes of each space group's standard setting. Each crystal was relaxed beforehand in r²SCAN+rVV10 in VASP. The learned potential PET-MAD ranked its faces and endings, and with D3 chose the arrangement, and but for magnetic metals and some other magnets set the film's thinning and inner displacements and each slab's far face, which DFT holds as they are. r²SCAN+rVV10 in our DFT code (PAW, 480 eV, dipole correction) relaxed up to 6 Å on each side of the interface, and the same atoms of each slab alone, for up to three pairs of endings. The values are those of the pair with the highest work of separation less the cost of its two cuts, which is the potential's less what the bare slabs gain in DFT. Band edges are those of the unstrained bulk crystals in HSE06, plus any spin–orbit shift from r²SCAN in VASP, lined up by the atoms' potentials in each slab's middle, and followed to the interface along any field there.", "check_against_measurements": {"summary": "The barriers were compared with published measurements on 249 pairs, whatever face was measured and with a pair's two barriers related by its measured gap, and were 0.45 eV off for electrons and 0.53 for holes (root mean square), with the largest misses on wide gaps. Their differences between two substrates under one metal beat predicting none, though for electrons only narrowly without the gaps of over 5 eV, but those between two metals on one substrate didn't: they were 0.44 eV off against 0.38, though 70% of those measured at 0.2 eV or more had the right sign. The works were compared with those of 62 pairs, mostly from liquid drops on ceramics or glass and then raised by 28% (the median by which the solid metals' calculated surface energies exceed their liquids' measured surface tensions), and were 0.76 J/m² too high on average, most of all on nitrides, SiC and diamond, and their differences were worse than predicting none (1.04 against 0.54 J/m²). The dipole is unchecked. Where two metals' barriers were calculated to differ by 0.65 eV or more, the measured difference was typically a third of that, so a ranking of metals is the calculation's, and may not hold in real contacts. The 25 electron barriers that were calculated at 0.6 eV or less, with 1.5 eV or more for holes, were 0.5 eV too low on average. About a fifth of the library was added after this comparison: most of its magnets, ordered alloys and semimetals, every crystal of over 24 atoms, and those with Pr, Nd or a noble gas. Eleven electron barriers with those metals, seven of them Cr's, were then 0.77 eV off, or 0.43 without Cr on BN, which was 2.2 eV too low. Three more were stopped unfinished.", "properties": {"electron barrier": {"bar": "missed, with an error in a change of substrate of 0.63 eV, against a bar of 0.40 and 1.31 for predicting no change", "least_change_taken_as_resolved": "0.65 eV"}, "hole barrier": {"bar": "missed, with an error in a change of substrate of 0.80 eV, against a bar of 0.40 and 1.71 for predicting no change", "least_change_taken_as_resolved": "0.8 eV"}}, "failed": {"a barrier's change between two metals on one substrate": "an error of 0.44 eV, against a bar of 0.40 and 0.38 for predicting no change", "work of separation": "an error in a change of 1.04 J/m², against a bar of 0.45 and 0.54 for predicting no change"}}, "known_limit": "Against measurements of liquid metals on crystals with a gap, this method's works of separation did worse than predicting no change. They are those of ideal, clean faces, and can be many times the measured ones, above all on diamond, SiC and nitrides.", "warnings": ["The 4f electrons of Nd are held in the core, as for a trivalent atom, by pslibrary's PAW files with an added f projector that was set by agreement with VASP.", "Only those faces of Y₃Al₅O₁₂ that have small cells were tried, so it may have one of lower energy.", "Nothing tests how far the two crystals would react in time, or whether this interface could be grown. Other faces, endings or oxygen contents can give very different values."], "caution": "Some of these results are doubtful; see the notes after them.", "substrate": {"formula": "Y3Al5O12", "space_group": "Ia-3d", "lattice_lengths_A": [11.98, 11.98, 11.98], "face": "(100)", "cells_in_the_ending": 1, "outer_planes_before_relaxing": "YAlO, O₃ at 0.6 Å, O₈ at 1.3 Å, Y₄Al₈ at 1.8 Å (the cut goes through a plane of Y₂Al₂O₄, and leaves it partly filled, with YAlO)", "on_the_relaxed_bare_face": "each element's outermost atom lies at a depth of 0.0 Å for O, 0.3 Å for Y and 0.6 Å for Al", "hse06_gap_eV": 6.25, "r2scan_rvv10_gap_without_spin_orbit_coupling_eV": 5.06, "spin_orbit_coupling_included": true, "bare_ionisation_energy_eV": 7.69, "bare_electron_affinity_eV": 1.44}, "film": {"formula": "NdCd", "space_group": "Pm-3m", "lattice_lengths_A": [3.823, 3.823, 3.823], "face": "(100)", "cells_in_the_ending": 1, "outer_planes_before_relaxing": "Nd, Cd at 1.9 Å", "on_the_relaxed_bare_face": "each element's outermost atom lies at a depth of 0.0 Å for Nd and 1.8 Å for Cd", "note": "The lattice lengths are the unstrained crystal's, and the bare levels the strained film's.", "bare_work_function_eV": 2.91}, "fit": "10 cells of NdCd(100) on 1 of Y₃Al₅O₁₂(100), with [03-1] along [001], in 143.5 Å² and 360 atoms; the film is strained by −0.9% and −0.9% in the plane and +1.8% along its normal", "values": {"electron_barrier_eV": 1.04, "hole_barrier_eV": 5.2, "work_of_separation_J_per_m2": 1.78, "shortest_distance_across_A": 2.3, "interface_dipole_eV": 0.42}, "standard_errors": {}, "definitions": {"electron_barrier_eV": "The substrate's conduction edge less the Fermi level.", "hole_barrier_eV": "The Fermi level less the substrate's valence edge.", "work_of_separation_J_per_m2": "The energy to part the interface into two relaxed slabs, with the film still strained.", "shortest_distance_across_A": "The shortest distance between an atom of the substrate and one of the film.", "interface_dipole_eV": "How far joining raises the film's levels against the substrate's, from where a common vacuum level puts them."}, "search": ["the learned potential PET-MAD, with D3's dispersion, relaxed 32 placings of 2 pairs of endings, and has a work of separation of 1.77 J/m² for this one", "Y₃Al₅O₁₂ ends, before relaxing and in one cell of its face, in YAlO, O₃ at 0.6 Å, O₈ at 1.3 Å, Y₄Al₈ at 1.8 Å (the cut goes through a plane of Y₂Al₂O₄, and leaves it partly filled, with YAlO)", "NdCd ends, before relaxing and in one cell of its face, in Nd, Cd at 1.9 Å", "the potential has no spin, and was given La in place of Nd"], "other_endings": ["in the same DFT with NdCd ending in Cd, Nd at 1.9 Å, which ranks 0.63 J/m² behind: electron barrier 1.85 eV, hole barrier 4.40 eV, dipole +0.72 eV and work of separation 1.21 J/m², with a bare work function of 4.01 eV for NdCd and Cd–O nearest across (its joined cell's furthest atom, of Cd, moved 1.81 Å; less sure, for a rearranged joined cell)"], "bonding": "shortest distance across 2.30 Å (Nd–O, the film's atom first); contacts within 1.17 times their covalent radii and 0.7 Å of both atoms' shortest: Nd–O 7.7 per nm² at 2.30–3.01 Å, Nd–Al 1.4 per nm² at 2.86–3.43 Å, Cd–Y 0.7 per nm² at 3.42 Å, Nd–Y 0.7 per nm² at 3.73 Å", "structure": {"cell_A": [[11.98, 0.0, 0.0], [0.0, 11.98, 0.0], [0.0, 0.0, 50.4]], "symbols": "O Y Al O O O O O O O O O O O Y Y Y Y Al Al Al Al Al Al Al Al O O O O O O O O O O O O Y Y Al Al O O O O O O O O O O O O Y Y Y Y Al Al Al Al Al Al Al Al O O O O O O O O O O O O Y Y Al Al O O O O O O O O O O O O Y Y Y Y Al Al Al Al Al Al Al Al O O O O O O O O O O O O Y Y Al Al O O O O O O O O O O O O Y Y Y Y Al Al Al Al Al Al Al Al O O O O O O O O O O O O Y Y Al Al O O O O O O O O O O O O Y Y Y Y Al Al Al Al Al Al Al Al O O O O O O O O O O O O Y Y Al Al O O O O O O O O O O O O Y Y Y Y Al Al Al Al Al Al Al Al O O O O O O O O O O O O Y Y Al Al O O O O O O O O O O O O Y Y Y Y Al Al Al Al Al Al Al Al O O O O O O O O O O O Y Al O Cd Nd Cd Nd Cd Nd Cd Nd Cd Nd Cd Nd Cd Nd Cd Nd Cd Nd Cd Nd Cd Nd Cd Nd Cd Nd Cd Nd Cd Nd Cd Nd Cd Nd Cd Nd Cd Nd Cd Nd Cd Nd Cd Nd Cd Nd Cd Nd Cd Nd Cd Nd Cd Nd Cd Nd Cd Nd Cd Nd Cd Nd Cd Nd Cd Nd Cd Nd Cd Nd Cd Nd Cd Nd Cd Nd Cd Nd Cd Nd", "substrate_atoms": 280, "positions_from_the_learned_potential_A": [[3.44, 8.16, 6.62], [3.05, 6.22, 6.91], [8.24, 7.06, 7.28], [5.26, 6.11, 7.27], [0.71, 5.68, 7.21], [6.47, 0.23, 7.17], [1.26, 9.34, 7.81], [10.67, 3.39, 7.87], [4.76, 2.68, 7.97], [7.06, 8.28, 7.54], [2.22, 1.45, 8.12], [8.18, 5.45, 7.82], [9.74, 7.79, 7.72], [3.8, 10.69, 8.22], [6.05, 10.54, 8.3], [0.18, 7.47, 8.37], [0.06, 1.6, 8.56], [5.93, 4.47, 8.48], [9.35, 9.17, 8.8], [3.05, 2.94, 8.63], [9.17, 2.77, 8.63], [3.1, 9.03, 8.1], [6.03, 1.47, 8.23], [11.92, 4.57, 8.35], [0.69, 10.15, 9.19], [5.76, 7.37, 8.38], [3.47, 4.73, 8.75], [9.76, 1.13, 8.79], [8.44, 10.63, 8.83], [2.39, 7.2, 8.84], [4.72, 8.54, 9.12], [7.38, 2.68, 8.65], [1.11, 3.48, 9.11], [11.03, 9.41, 9.32], [0.58, 11.78, 9.66], [5.48, 0.47, 9.65], [6.52, 6.38, 9.69], [11.26, 5.71, 9.58], [8.96, 5.95, 9.94], [3.12, 0.08, 9.69], [9.02, 11.94, 9.84], [2.94, 5.94, 9.92], [8.68, 8.31, 10.25], [9.31, 3.62, 10.24], [2.22, 9.74, 10.21], [3.35, 2.39, 10.32], [6.37, 10.2, 10.81], [0.38, 7.73, 10.9], [5.65, 4.16, 10.82], [11.59, 1.82, 10.87], [1.75, 5.37, 11.1], [10.18, 11.38, 11.09], [4.16, 6.53, 11.07], [7.82, 0.64, 11.02], [1.49, 2.99, 11.47], [10.5, 8.95, 11.57], [4.47, 9.03, 11.33], [7.47, 2.96, 11.49], [5.96, 6.0, 11.42], [5.99, 0.0, 11.38], [11.97, 5.99, 11.43], [11.98, 0.04, 11.47], [10.47, 3.02, 11.46], [1.44, 8.95, 11.56], [7.48, 8.98, 11.43], [4.51, 2.98, 11.48], [10.19, 6.59, 11.82], [1.76, 0.62, 11.84], [7.78, 5.38, 11.8], [4.2, 11.36, 11.76], [5.64, 1.78, 12.1], [11.58, 4.23, 12.06], [6.32, 7.79, 12.04], [0.32, 10.18, 12.12], [3.36, 3.6, 12.66], [2.63, 8.38, 12.66], [9.35, 2.39, 12.66], [8.62, 9.59, 12.66], [3.0, 5.99, 12.94], [8.99, 0.0, 12.94], [3.0, 0.0, 12.94], [8.99, 5.99, 12.94], [11.37, 0.37, 13.23], [6.6, 11.61, 13.23], [5.38, 5.62, 13.23], [0.61, 6.36, 13.23], [7.2, 3.36, 13.83], [4.78, 9.35, 13.83], [10.77, 8.62, 13.83], [1.21, 2.63, 13.83], [8.38, 7.2, 14.07], [2.39, 10.77, 14.07], [3.6, 1.21, 14.07], [9.59, 4.78, 14.07], [0.0, 4.49, 14.44], [5.99, 1.5, 14.44], [5.99, 7.49, 14.44], [0.0, 10.48, 14.44], [3.0, 3.0, 14.44], [8.99, 8.99, 14.44], [3.0, 8.99, 14.44], [8.99, 3.0, 14.44], [0.0, 7.49, 14.44], [5.99, 10.48, 14.44], [5.99, 4.49, 14.44], [0.0, 1.5, 14.44], [9.59, 10.77, 14.81], [3.6, 7.2, 14.81], [2.39, 4.78, 14.81], [8.38, 1.21, 14.81], [10.77, 2.63, 15.04], [1.21, 8.62, 15.04], [7.2, 9.35, 15.04], [4.78, 3.36, 15.04], [6.6, 5.62, 15.65], [11.37, 6.36, 15.65], [0.61, 0.37, 15.65], [5.38, 11.61, 15.65], [3.0, 0.0, 15.94], [8.99, 5.99, 15.94], [3.0, 5.99, 15.94], [8.99, 0.0, 15.94], [2.63, 2.39, 16.22], [3.36, 9.59, 16.22], [8.62, 3.6, 16.22], [9.35, 8.38, 16.22], [0.37, 4.21, 16.83], [6.36, 1.78, 16.83], [11.61, 10.2, 16.83], [5.62, 7.77, 16.83], [7.77, 11.37, 17.07], [4.21, 5.38, 17.07], [10.2, 0.61, 17.07], [1.78, 6.6, 17.07], [7.49, 8.99, 17.43], [4.49, 3.0, 17.43], [10.48, 3.0, 17.43], [1.5, 8.99, 17.43], [0.0, 0.0, 17.43], [0.0, 5.99, 17.43], [5.99, 0.0, 17.43], [5.99, 5.99, 17.43], [4.49, 8.99, 17.43], [7.49, 3.0, 17.43], [1.5, 3.0, 17.43], [10.48, 8.99, 17.43], [4.21, 0.61, 17.8], [7.77, 6.6, 17.8], [1.78, 11.37, 17.8], [10.2, 5.38, 17.8], [11.61, 7.77, 18.04], [5.62, 10.2, 18.04], [0.37, 1.78, 18.04], [6.36, 4.21, 18.04], [9.35, 9.59, 18.65], [8.62, 2.39, 18.65], [3.36, 8.38, 18.65], [2.63, 3.6, 18.65], [8.99, 0.0, 18.93], [3.0, 5.99, 18.93], [8.99, 5.99, 18.93], [3.0, 0.0, 18.93], [5.38, 6.36, 19.22], [0.61, 5.62, 19.22], [11.37, 11.61, 19.22], [6.6, 0.37, 19.22], [1.21, 9.35, 19.82], [10.77, 3.36, 19.82], [4.78, 2.63, 19.82], [7.2, 8.62, 19.82], [2.39, 1.21, 20.06], [8.38, 4.78, 20.06], [9.59, 7.2, 20.06], [3.6, 10.77, 20.06], [5.99, 10.48, 20.43], [0.0, 7.49, 20.43], [0.0, 1.5, 20.43], [5.99, 4.49, 20.43], [8.99, 8.99, 20.43], [3.0, 3.0, 20.43], [8.99, 3.0, 20.43], [3.0, 8.99, 20.43], [5.99, 1.5, 20.43], [0.0, 4.49, 20.43], [0.0, 10.48, 20.43], [5.99, 7.49, 20.43], [3.6, 4.78, 20.8], [9.59, 1.21, 20.8], [8.38, 10.77, 20.8], [2.39, 7.2, 20.8], [4.78, 8.62, 21.03], [7.2, 2.63, 21.03], [1.21, 3.36, 21.03], [10.77, 9.35, 21.03], [0.61, 11.61, 21.64], [5.38, 0.37, 21.64], [6.6, 6.36, 21.64], [11.37, 5.62, 21.64], [8.99, 5.99, 21.93], [3.0, 0.0, 21.93], [8.99, 0.0, 21.93], [3.0, 5.99, 21.93], [8.62, 8.38, 22.21], [9.35, 3.6, 22.21], [2.63, 9.59, 22.21], [3.36, 2.39, 22.21], [6.35, 10.18, 22.81], [0.36, 7.77, 22.82], [5.63, 4.21, 22.81], [11.63, 1.78, 22.8], [1.8, 5.37, 23.07], [10.2, 11.4, 23.08], [4.19, 6.59, 23.1], [7.76, 0.59, 23.06], [1.49, 2.98, 23.39], [10.48, 9.01, 23.37], [4.49, 8.99, 23.37], [7.48, 2.97, 23.33], [5.98, 5.99, 23.42], [5.98, 11.95, 23.4], [0.02, 5.98, 23.4], [0.03, 0.03, 23.44], [10.5, 2.99, 23.37], [1.49, 8.98, 23.38], [7.49, 8.99, 23.42], [4.5, 3.01, 23.38], [10.21, 6.57, 23.82], [1.81, 0.6, 23.82], [7.76, 5.37, 23.78], [4.19, 11.36, 23.84], [5.61, 1.79, 23.99], [11.6, 4.19, 24.04], [6.35, 7.79, 24.06], [0.39, 10.21, 24.02], [3.38, 3.69, 24.57], [2.62, 8.34, 24.58], [9.35, 2.34, 24.53], [8.62, 9.61, 24.63], [3.02, 5.98, 25.05], [8.99, 11.96, 24.94], [2.98, 11.97, 25.03], [8.96, 5.99, 24.9], [11.43, 0.4, 25.28], [6.6, 11.6, 25.19], [5.39, 5.62, 25.25], [0.68, 6.31, 25.18], [7.2, 3.33, 25.79], [4.76, 9.44, 25.95], [10.83, 8.65, 25.73], [1.21, 2.58, 25.84], [8.39, 7.26, 25.98], [2.36, 10.69, 26.09], [3.61, 1.3, 26.01], [9.46, 4.77, 26.09], [0.03, 4.47, 26.35], [5.88, 1.49, 26.24], [6.01, 7.51, 26.4], [0.08, 10.48, 26.32], [3.06, 3.02, 26.22], [9.05, 9.02, 26.4], [2.94, 8.96, 26.25], [9.0, 2.95, 26.18], [0.02, 7.47, 26.31], [6.03, 10.54, 26.49], [6.01, 4.48, 26.44], [0.01, 1.49, 26.67], [9.63, 10.79, 26.79], [3.67, 7.32, 26.82], [2.33, 4.53, 27.04], [8.39, 1.28, 26.79], [10.66, 2.74, 26.98], [1.24, 8.51, 27.06], [7.23, 9.37, 27.06], [4.79, 3.34, 27.02], [6.75, 5.61, 27.59], [11.33, 6.36, 27.53], [5.61, 11.72, 27.75], [9.07, 6.19, 27.84], [9.28, 0.15, 27.98], [9.5, 8.35, 28.13], [7.95, 3.08, 43.78], [9.14, 0.68, 41.84], [7.95, 3.07, 39.78], [9.14, 0.67, 37.73], [7.94, 3.07, 35.78], [9.14, 0.63, 33.87], [7.95, 3.4, 31.8], [9.17, 0.61, 30.93], [9.14, 6.67, 43.78], [10.34, 4.27, 41.84], [9.15, 6.66, 39.78], [10.34, 4.27, 37.73], [9.14, 6.66, 35.78], [10.36, 4.37, 33.7], [9.21, 6.35, 31.27], [10.43, 3.18, 29.47], [10.34, 10.26, 43.78], [11.54, 7.87, 41.84], [10.34, 10.26, 39.78], [11.54, 7.86, 37.73], [10.34, 10.26, 35.78], [11.61, 7.66, 33.67], [10.41, 9.9, 31.77], [11.51, 7.89, 29.52], [4.35, 4.27, 43.78], [5.55, 1.88, 41.84], [4.35, 4.26, 39.78], [5.55, 1.87, 37.73], [4.35, 4.27, 35.78], [5.62, 1.93, 33.67], [4.22, 4.02, 31.58], [6.12, 1.48, 29.76], [5.55, 7.87, 43.78], [6.75, 5.47, 41.84], [5.55, 7.86, 39.78], [6.74, 5.47, 37.73], [5.55, 7.86, 35.78], [6.62, 5.65, 33.72], [5.25, 8.2, 31.27], [6.38, 5.5, 29.97], [6.75, 11.46, 43.78], [7.94, 9.07, 41.84], [6.75, 11.45, 39.78], [7.94, 9.06, 37.73], [6.74, 11.46, 35.78], [7.92, 8.82, 33.55], [6.43, 11.17, 31.87], [7.84, 9.33, 29.46], [0.76, 5.47, 43.78], [1.95, 3.08, 41.84], [0.76, 5.46, 39.78], [1.95, 3.07, 37.73], [0.75, 5.47, 35.78], [2.06, 3.21, 33.86], [0.7, 5.27, 31.29], [2.25, 3.11, 29.34], [1.96, 9.07, 43.78], [3.15, 6.67, 41.84], [1.96, 9.06, 39.78], [3.15, 6.66, 37.73], [1.95, 9.06, 35.78], [3.12, 6.63, 33.42], [1.98, 9.09, 31.37], [3.04, 6.81, 29.03], [3.15, 0.68, 43.78], [4.35, 10.26, 41.84], [3.16, 0.67, 39.78], [4.35, 10.26, 37.73], [3.15, 0.67, 35.78], [4.18, 10.19, 33.77], [3.15, 0.88, 31.67], [4.09, 10.75, 29.44], [11.54, 1.88, 43.78], [0.76, 11.46, 41.84], [11.54, 1.87, 39.78], [0.75, 11.46, 37.73], [11.54, 1.87, 35.78], [0.77, 11.37, 33.68], [11.93, 2.07, 31.97], [0.41, 11.82, 29.81]], "relaxed_positions_A": [[3.44, 8.16, 6.62], [3.05, 6.22, 6.91], [8.24, 7.06, 7.28], [5.26, 6.11, 7.27], [0.71, 5.68, 7.21], [6.47, 0.23, 7.17], [1.26, 9.34, 7.81], [10.67, 3.39, 7.87], [4.76, 2.68, 7.97], [7.06, 8.28, 7.54], [2.22, 1.45, 8.12], [8.18, 5.45, 7.82], [9.74, 7.79, 7.72], [3.8, 10.69, 8.22], [6.05, 10.54, 8.3], [0.18, 7.47, 8.37], [0.06, 1.6, 8.56], [5.93, 4.47, 8.48], [9.35, 9.17, 8.8], [3.05, 2.94, 8.63], [9.17, 2.77, 8.63], [3.1, 9.03, 8.1], [6.03, 1.47, 8.23], [11.92, 4.57, 8.35], [0.69, 10.15, 9.19], [5.76, 7.37, 8.38], [3.47, 4.73, 8.75], [9.76, 1.13, 8.79], [8.44, 10.63, 8.83], [2.39, 7.2, 8.84], [4.72, 8.54, 9.12], [7.38, 2.68, 8.65], [1.11, 3.48, 9.11], [11.03, 9.41, 9.32], [0.58, 11.78, 9.66], [5.48, 0.47, 9.65], [6.52, 6.38, 9.69], [11.26, 5.71, 9.58], [8.96, 5.95, 9.94], [3.12, 0.08, 9.69], [9.02, 11.94, 9.84], [2.94, 5.94, 9.92], [8.68, 8.31, 10.25], [9.31, 3.62, 10.24], [2.22, 9.74, 10.21], [3.35, 2.39, 10.32], [6.37, 10.2, 10.81], [0.38, 7.73, 10.9], [5.65, 4.16, 10.82], [11.59, 1.82, 10.87], [1.75, 5.37, 11.1], [10.18, 11.38, 11.09], [4.16, 6.53, 11.07], [7.82, 0.64, 11.02], [1.49, 2.99, 11.47], [10.5, 8.95, 11.57], [4.47, 9.03, 11.33], [7.47, 2.96, 11.49], [5.96, 6.0, 11.42], [5.99, 0.0, 11.38], [11.97, 5.99, 11.43], [11.98, 0.04, 11.47], [10.47, 3.02, 11.46], [1.44, 8.95, 11.56], [7.48, 8.98, 11.43], [4.51, 2.98, 11.48], [10.19, 6.59, 11.82], [1.76, 0.62, 11.84], [7.78, 5.38, 11.8], [4.2, 11.36, 11.76], [5.64, 1.78, 12.1], [11.58, 4.23, 12.06], [6.32, 7.79, 12.04], [0.32, 10.18, 12.12], [3.36, 3.6, 12.66], [2.63, 8.38, 12.66], [9.35, 2.39, 12.66], [8.62, 9.59, 12.66], [3.0, 5.99, 12.94], [8.99, 0.0, 12.94], [3.0, 0.0, 12.94], [8.99, 5.99, 12.94], [11.37, 0.37, 13.23], [6.6, 11.61, 13.23], [5.38, 5.62, 13.23], [0.61, 6.36, 13.23], [7.2, 3.36, 13.83], [4.78, 9.35, 13.83], [10.77, 8.62, 13.83], [1.21, 2.63, 13.83], [8.38, 7.2, 14.07], [2.39, 10.77, 14.07], [3.6, 1.21, 14.07], [9.59, 4.78, 14.07], [0.0, 4.49, 14.44], [5.99, 1.5, 14.44], [5.99, 7.49, 14.44], [0.0, 10.48, 14.44], [3.0, 3.0, 14.44], [8.99, 8.99, 14.44], [3.0, 8.99, 14.44], [8.99, 3.0, 14.44], [0.0, 7.49, 14.44], [5.99, 10.48, 14.44], [5.99, 4.49, 14.44], [0.0, 1.5, 14.44], [9.59, 10.77, 14.81], [3.6, 7.2, 14.81], [2.39, 4.78, 14.81], [8.38, 1.21, 14.81], [10.77, 2.63, 15.04], [1.21, 8.62, 15.04], [7.2, 9.35, 15.04], [4.78, 3.36, 15.04], [6.6, 5.62, 15.65], [11.37, 6.36, 15.65], [0.61, 0.37, 15.65], [5.38, 11.61, 15.65], [3.0, 0.0, 15.94], [8.99, 5.99, 15.94], [3.0, 5.99, 15.94], [8.99, 0.0, 15.94], [2.63, 2.39, 16.22], [3.36, 9.59, 16.22], [8.62, 3.6, 16.22], [9.35, 8.38, 16.22], [0.37, 4.21, 16.83], [6.36, 1.78, 16.83], [11.61, 10.2, 16.83], [5.62, 7.77, 16.83], [7.77, 11.37, 17.07], [4.21, 5.38, 17.07], [10.2, 0.61, 17.07], [1.78, 6.6, 17.07], [7.49, 8.99, 17.43], [4.49, 3.0, 17.43], [10.48, 3.0, 17.43], [1.5, 8.99, 17.43], [0.0, 0.0, 17.43], [0.0, 5.99, 17.43], [5.99, 0.0, 17.43], [5.99, 5.99, 17.43], [4.49, 8.99, 17.43], [7.49, 3.0, 17.43], [1.5, 3.0, 17.43], [10.48, 8.99, 17.43], [4.21, 0.61, 17.8], [7.77, 6.6, 17.8], [1.78, 11.37, 17.8], [10.2, 5.38, 17.8], [11.61, 7.77, 18.04], [5.62, 10.2, 18.04], [0.37, 1.78, 18.04], [6.36, 4.21, 18.04], [9.35, 9.59, 18.65], [8.62, 2.39, 18.65], [3.36, 8.38, 18.65], [2.63, 3.6, 18.65], [8.99, 0.0, 18.93], [3.0, 5.99, 18.93], [8.99, 5.99, 18.93], [3.0, 0.0, 18.93], [5.38, 6.36, 19.22], [0.61, 5.62, 19.22], [11.37, 11.61, 19.22], [6.6, 0.37, 19.22], [1.21, 9.35, 19.82], [10.77, 3.36, 19.82], [4.78, 2.63, 19.82], [7.2, 8.62, 19.82], [2.39, 1.21, 20.06], [8.38, 4.78, 20.06], [9.59, 7.2, 20.06], [3.6, 10.77, 20.06], [5.99, 10.48, 20.43], [0.0, 7.49, 20.43], [0.0, 1.5, 20.43], [5.99, 4.49, 20.43], [8.99, 8.99, 20.43], [3.0, 3.0, 20.43], [8.99, 3.0, 20.43], [3.0, 8.99, 20.43], [5.99, 1.5, 20.43], [0.0, 4.49, 20.43], [0.0, 10.48, 20.43], [5.99, 7.49, 20.43], [3.6, 4.78, 20.8], [9.59, 1.21, 20.8], [8.38, 10.77, 20.8], [2.39, 7.2, 20.8], [4.78, 8.62, 21.03], [7.2, 2.63, 21.03], [1.21, 3.36, 21.03], [10.77, 9.35, 21.03], [0.61, 11.61, 21.64], [5.38, 0.37, 21.64], [6.6, 6.36, 21.64], [11.37, 5.62, 21.64], [8.99, 5.99, 21.93], [3.0, 0.0, 21.93], [8.99, 0.0, 21.93], [3.0, 5.99, 21.93], [8.62, 8.38, 22.21], [9.35, 3.6, 22.21], [2.63, 9.59, 22.21], [3.36, 2.39, 22.21], [6.35, 10.18, 22.8], [0.36, 7.77, 22.81], [5.63, 4.21, 22.8], [11.63, 1.78, 22.79], [1.79, 5.37, 23.06], [10.21, 11.39, 23.06], [4.2, 6.58, 23.1], [7.76, 0.59, 23.05], [1.49, 2.98, 23.41], [10.48, 9.0, 23.4], [4.5, 8.99, 23.41], [7.48, 2.98, 23.37], [5.98, 5.99, 23.44], [5.98, 11.95, 23.42], [0.03, 5.97, 23.41], [0.02, 0.02, 23.44], [10.5, 2.99, 23.38], [1.49, 8.98, 23.4], [7.49, 8.99, 23.43], [4.49, 3.01, 23.38], [10.21, 6.56, 23.81], [1.8, 0.57, 23.8], [7.76, 5.38, 23.78], [4.2, 11.35, 23.83], [5.61, 1.79, 23.98], [11.6, 4.2, 24.03], [6.35, 7.79, 24.06], [0.39, 10.2, 24.01], [3.38, 3.69, 24.57], [2.63, 8.34, 24.6], [9.35, 2.35, 24.54], [8.62, 9.61, 24.62], [3.03, 5.98, 25.09], [8.99, 11.96, 24.94], [2.97, 11.95, 25.03], [8.96, 5.98, 24.92], [11.41, 0.39, 25.24], [6.59, 11.6, 25.2], [5.4, 5.63, 25.26], [0.68, 6.3, 25.18], [7.19, 3.33, 25.82], [4.78, 9.44, 25.95], [10.83, 8.65, 25.71], [1.2, 2.57, 25.75], [8.39, 7.25, 26.0], [2.36, 10.68, 26.1], [3.61, 1.29, 25.96], [9.46, 4.75, 26.09], [0.03, 4.48, 26.39], [5.84, 1.49, 26.25], [6.03, 7.53, 26.43], [0.1, 10.48, 26.33], [3.03, 2.98, 26.2], [9.06, 9.02, 26.4], [2.94, 8.95, 26.29], [8.99, 2.94, 26.21], [0.01, 7.47, 26.3], [6.04, 10.55, 26.52], [6.0, 4.48, 26.48], [0.02, 1.46, 26.62], [9.65, 10.78, 26.77], [3.68, 7.31, 26.85], [2.3, 4.47, 27.03], [8.42, 1.25, 26.78], [10.69, 2.72, 26.97], [1.22, 8.52, 27.03], [7.27, 9.4, 27.07], [4.75, 3.34, 27.01], [6.71, 5.63, 27.63], [11.33, 6.38, 27.51], [5.55, 11.75, 27.75], [9.1, 6.18, 27.87], [9.29, 0.14, 27.95], [9.53, 8.35, 28.11], [7.98, 3.09, 43.46], [9.17, 0.7, 41.52], [7.98, 3.08, 39.47], [9.17, 0.69, 37.41], [7.97, 3.09, 35.46], [9.19, 0.7, 33.72], [7.97, 3.31, 31.64], [9.19, 0.52, 30.79], [9.17, 6.69, 43.46], [10.37, 4.29, 41.52], [9.18, 6.68, 39.47], [10.37, 4.28, 37.41], [9.17, 6.68, 35.46], [10.33, 4.36, 33.56], [9.25, 6.45, 31.28], [10.5, 3.11, 29.37], [10.37, 10.28, 43.46], [11.57, 7.89, 41.52], [10.37, 10.27, 39.47], [11.57, 7.88, 37.41], [10.37, 10.27, 35.46], [11.66, 7.74, 33.54], [10.53, 9.98, 31.69], [11.54, 7.93, 29.47], [4.38, 4.29, 43.46], [5.58, 1.9, 41.52], [4.38, 4.28, 39.47], [5.58, 1.89, 37.41], [4.38, 4.28, 35.46], [5.64, 1.86, 33.5], [4.37, 4.04, 31.6], [6.01, 1.46, 29.69], [5.58, 7.88, 43.46], [6.78, 5.49, 41.52], [5.58, 7.88, 39.47], [6.77, 5.48, 37.41], [5.58, 7.88, 35.46], [6.69, 5.61, 33.58], [5.4, 8.25, 31.25], [6.49, 5.52, 29.95], [6.78, 11.48, 43.46], [7.97, 9.08, 41.52], [6.78, 11.47, 39.47], [7.97, 9.08, 37.41], [6.77, 11.47, 35.46], [8.01, 8.95, 33.43], [6.49, 11.21, 31.77], [7.95, 9.34, 29.46], [0.79, 5.49, 43.46], [1.98, 3.09, 41.52], [0.79, 5.48, 39.47], [1.98, 3.09, 37.41], [0.78, 5.48, 35.46], [2.04, 3.21, 33.65], [0.56, 5.34, 31.21], [2.4, 3.5, 29.29], [1.99, 9.08, 43.46], [3.18, 6.69, 41.52], [1.99, 9.07, 39.47], [3.18, 6.68, 37.41], [1.98, 9.08, 35.46], [3.13, 6.68, 33.15], [1.91, 9.22, 31.31], [3.15, 7.03, 29.11], [3.18, 0.7, 43.46], [4.38, 10.28, 41.52], [3.19, 0.69, 39.47], [4.38, 10.27, 37.41], [3.18, 0.69, 35.46], [4.22, 10.23, 33.56], [3.15, 0.96, 31.49], [4.09, 10.72, 29.41], [11.57, 1.89, 43.46], [0.79, 11.48, 41.52], [11.57, 1.89, 39.47], [0.78, 11.47, 37.41], [11.57, 1.89, 35.46], [0.84, 11.44, 33.53], [11.8, 2.06, 31.96], [0.52, 12.02, 29.71]], "largest_force_eV_per_A": 0.06}, "notes_on_the_results": {"warnings": ["Y₃Al₅O₁₂'s bare levels, and so the dipole, are those of its partly filled plane, and may be far from a real surface's. So may the line-up, where the crystals hardly bond.", "The joined cell has rearranged, moving an atom of Nd in NdCd by 1.2 Å, and another search could end elsewhere."]}, "run_times": ["structure search with the learned potential PET-MAD and D3 (360 atoms): 1,865 s on 16 vCPUs (AMD EPYC).", "r²SCAN+rVV10 potentials and edges of a bulk crystal in our DFT code (80 atoms): 13 s on 16 vCPUs (AMD EPYC).", "HSE06 band edges of a bulk crystal in our DFT code (80 atoms): 28 s on 60 vCPUs (AMD EPYC).", "r²SCAN+rVV10 relaxation of a slab in our DFT code, 4 runs (80 to 360 atoms): 105 to 3,494 s each on 16 vCPUs (AMD EPYC).", "r²SCAN+rVV10 single point of a slab in our DFT code, 5 runs (80 to 360 atoms): 24 to 615 s each on 16 vCPUs (AMD EPYC).", "r²SCAN+rVV10 relaxation of a slab in our DFT code (360 atoms): 3,110 s on 60 vCPUs (AMD EPYC).", "r²SCAN+rVV10 relaxation of a slab in our DFT code, with no result as it stopped with an error, 2 runs: 515 to 609 s each on 16 vCPUs (AMD EPYC)."]}